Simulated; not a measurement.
{"material": "P-4m2 InGaAs₂(001) [zincblende (100)] on I-42d AgGaS₂(101)", "family": "junctions of semiconductors and insulators", "design": {"substrate": "AgGaS2", "film": "InGaAs2", "fit": 1}, "method": "One abrupt interface between two stoichiometric slabs in vacuum, at 0 K, with the film strained to the substrate. Indices are on the axes of each space group's standard setting. Each crystal was relaxed beforehand in r²SCAN+rVV10 in VASP. The learned potential PET-MAD ranked its faces and endings, and with D3 chose the arrangement, and but for magnetic metals and some other magnets set the film's thinning and inner displacements and each slab's far face, which DFT holds as they are. r²SCAN+rVV10 in our DFT code (PAW, 480 eV, dipole correction) relaxed up to 6 Å on each side of the interface, and the same atoms of each slab alone, for up to three pairs of endings. The values are those of the pair with the highest work of separation less the cost of its two cuts, which is the potential's less what the bare slabs gain in DFT. Band edges are those of the unstrained bulk crystals in HSE06, plus any spin–orbit shift from r²SCAN in VASP, lined up by the atoms' potentials in each slab's middle, and followed to the interface along any field there.", "check_against_measurements": {"summary": "The valence offsets were compared with published measurements on 103 pairs, whatever face was measured, and the conduction offsets on 40, many of them derived from measured gaps. They were 0.91 and 0.93 eV off (root mean square). Half of the valence offsets were within 0.38 eV, but 19 missed by over 1 eV, and the worst by 3.9 eV. Sorted afterwards, those with a face that is said to be made neutral by a partly filled plane, or with a warning of a field, did no better than predicting no change, and those with a gap of over 6 eV were about 1.2 eV off. The work and the dipole are unchecked. About a fifth of the library was added after this comparison: most of its magnets, ordered alloys and semimetals, every crystal of over 24 atoms, and those with Pr, Nd or a noble gas.", "properties": {"valence offset": {"bar": "missed, with a mean error in a change of 0.92 eV, against a bar of 0.35 and 1.76 for predicting no change", "least_change_taken_as_resolved": "0.95 eV"}, "conduction offset": {"bar": "missed, with a mean error in a change of 0.70 eV, against a bar of 0.35 and 1.42 for predicting no change", "least_change_taken_as_resolved": "0.95 eV"}}}, "warnings": ["Under this face, InGaAs₂'s ordered cell has planes with unlike shares of In and Ga, where a random alloy's are alike. So its bare levels and the values belong to this ordering and ending, and needn't be the alloy's.", "InGaAs₂ is a small ordered cell, which stands for a crystal whose mixed atoms are usually disordered. Its gap and band edges may differ from a random one's by a few tenths of an eV.", "Nothing tests how far the two crystals would react in time, or whether this interface could be grown. Other faces, endings or oxygen contents can give very different values."], "caution": "Some of these results are doubtful; see the notes after them.", "substrate": {"formula": "AgGaS2", "space_group": "I-42d", "lattice_lengths_A": [5.735, 5.735, 10.313], "face": "(101)", "cells_in_the_ending": 1, "outer_planes_before_relaxing": "Ag, S at 0.6 Å, Ag at 1.3 Å, S at 2.1 Å", "on_the_relaxed_bare_face": "each element's outermost atom lies at a depth of 0.0 Å for S, 0.4 Å for Ag and 2.0 Å for Ga", "hse06_gap_eV": 2.27, "r2scan_rvv10_gap_without_spin_orbit_coupling_eV": 1.56, "spin_orbit_coupling_included": true, "bare_ionisation_energy_eV": 6.22, "bare_electron_affinity_eV": 3.95}, "film": {"formula": "InGaAs2", "space_group": "P-4m2", "lattice_lengths_A": [4.129, 4.129, 5.929], "face": "(001)", "cells_in_the_ending": 2, "outer_planes_before_relaxing": "In, As₂ at 1.6 Å, Ga₂ at 3.0 Å", "on_the_relaxed_bare_face": "each element's outermost atom lies at a depth of 0.0 Å for In, 0.3 Å for As and 1.8 Å for Ga", "note": "The lattice lengths are the unstrained crystal's, and the bare levels the strained film's.", "hse06_gap_eV": 0.56, "r2scan_rvv10_gap_without_spin_orbit_coupling_eV": 0.33, "spin_orbit_coupling_included": true, "bare_ionisation_energy_eV": 4.51, "bare_electron_affinity_eV": 3.95}, "fit": "4 cells of InGaAs₂(001) on 2 of AgGaS₂(101), with [1-10] along [010], in 67.7 Å² and 144 atoms; the film is strained by +1.1% and −1.8% in the plane and +0.4% along its normal", "values": {"valence_offset_eV": 1.23, "conduction_offset_eV": -0.49, "work_of_separation_J_per_m2": 0.78, "shortest_distance_across_A": 2.54, "interface_dipole_eV": -0.48, "alignment": "straddling (type I), with the lower conduction edge in InGaAs₂ and the higher valence edge in InGaAs₂"}, "standard_errors": {"work_of_separation_J_per_m2": 0.02, "valence_offset_eV": 0.04, "conduction_offset_eV": 0.04, "interface_dipole_eV": 0.14, "shortest_distance_across_A": 0.13}, "definitions": {"valence_offset_eV": "The film's valence edge less the substrate's.", "conduction_offset_eV": "The film's conduction edge less the substrate's.", "work_of_separation_J_per_m2": "The energy to part the interface into two relaxed slabs, with the film still strained.", "shortest_distance_across_A": "The shortest distance between an atom of the substrate and one of the film.", "interface_dipole_eV": "How far joining raises the film's levels against the substrate's, from where a common vacuum level puts them.", "standard_errors": "Rough allowances for tied endings, a field in a slab, charge in r²SCAN's bands or a semimetal's gap on the k-mesh. They aren't statistical, and leave out the method's own error."}, "search": ["the learned potential PET-MAD, with D3's dispersion, relaxed 64 placings of 4 pairs of endings, and has a work of separation of 0.75 J/m² for this one", "AgGaS₂ ends, before relaxing and in one cell of its face, in Ag, S at 0.6 Å, Ag at 1.3 Å, S at 2.1 Å", "InGaAs₂(001) is made neutral by a partly filled outer plane, and ends, before relaxing and in 2 cells of its face, in In, As₂ at 1.6 Å, Ga₂ at 3.0 Å", "InGaAs₂'s indices are on its ordered cell's axes, and its (001) is the (100) face of its parent zincblende"], "other_endings": ["in the same DFT with InGaAs₂ ending in Ga, As₂ at 1.4 Å, In₂ at 3.0 Å, which ranks 0.01 J/m² behind: valence offset +1.15 eV, conduction offset −0.57 eV, dipole −0.20 eV and work of separation 0.73 J/m², with a bare ionisation energy of 4.87 eV for InGaAs₂ and Ga–S nearest across (its joined cell's furthest atom, of Ag, moved 2.00 Å; less sure, for a rearranged joined cell and a rearranged bare slab)", "in the same DFT with AgGaS₂ ending in S, Ga at 0.4 Å, S at 1.1 Å, Ga at 1.7 Å and InGaAs₂ ending in Ga, As₂ at 1.4 Å, In₂ at 3.0 Å, which ranks 0.05 J/m² behind: valence offset +0.74 eV, conduction offset −0.97 eV, dipole −0.97 eV and work of separation 0.70 J/m², with a bare ionisation energy of 6.58 eV for AgGaS₂, a bare ionisation energy of 4.87 eV for InGaAs₂ and Ga–S nearest across (its joined cell's furthest atom, of Ga, moved 1.92 Å; less sure, for a rearranged joined cell, a rearranged bare slab and the start of a reaction or of mixing)", "another pair of endings ties with the first, in this ranking or in the potential's alone, so its values could have come first"], "bonding": "shortest distance across 2.54 Å (In–S, the film's atom first); contacts within 1.17 times their covalent radii and 0.7 Å of both atoms' shortest: In–S 3.0 per nm² at 2.54–2.58 Å, As–Ag 7.4 per nm² at 2.55–2.97 Å, In–Ag 4.4 per nm² at 2.94–3.17 Å", "structure": {"cell_A": [[5.735, 0.0, 0.0], [0.0, 11.8, 0.0], [0.0, 0.0, 60.48]], "symbols": "S Ga S Ga S Ag S Ag S Ga S Ga S Ag S Ag S Ga S Ga S Ag S Ag S Ga S Ga S Ag S Ag S Ga S Ga S Ag S Ag S Ga S Ga S Ag S Ag S Ga S Ga S Ag S Ag S Ga S Ga S Ag S Ag S Ga S Ga S Ag S Ag S Ga S Ga S Ag S Ag In As As Ga Ga As As In In As As Ga Ga As As In In As As Ga Ga As As In In As As Ga Ga As As In In As As Ga Ga As As In In As As Ga Ga As As In In As As Ga Ga As As In In As As Ga Ga As As In", "substrate_atoms": 80, "positions_from_the_learned_potential_A": [[4.38, 3.41, 6.68], [5.39, 5.06, 7.69], [1.59, 1.16, 7.48], [2.87, 2.86, 8.25], [1.55, 4.71, 8.81], [0.13, 0.82, 9.52], [4.06, 2.48, 10.19], [5.73, 4.29, 10.78], [1.43, 0.33, 11.63], [2.87, 2.05, 12.07], [1.65, 3.87, 12.7], [2.87, 5.69, 13.32], [4.3, 1.51, 13.76], [5.73, 3.44, 14.58], [4.08, 5.26, 15.2], [2.87, 1.19, 15.83], [1.43, 3.12, 16.65], [2.87, 4.83, 17.08], [4.52, 0.76, 17.71], [5.73, 2.58, 18.34], [4.3, 4.3, 18.77], [2.87, 0.33, 19.59], [1.22, 2.15, 20.22], [2.87, 3.97, 20.84], [4.3, 0.0, 21.66], [5.73, 1.72, 22.1], [4.52, 3.54, 22.72], [5.73, 5.37, 23.35], [1.43, 1.18, 23.78], [2.87, 3.11, 24.6], [1.22, 4.94, 25.23], [0.17, 0.7, 25.92], [4.41, 2.69, 26.49], [0.07, 4.36, 27.11], [1.73, 0.36, 27.86], [3.12, 2.15, 28.27], [1.63, 3.86, 28.72], [0.33, 11.62, 29.93], [4.53, 1.89, 29.98], [0.88, 3.11, 31.04], [1.52, 9.31, 6.68], [2.53, 10.96, 7.69], [4.46, 7.06, 7.48], [0.01, 8.76, 8.25], [4.42, 10.61, 8.81], [2.99, 6.72, 9.52], [1.19, 8.38, 10.19], [2.86, 10.19, 10.78], [4.3, 6.23, 11.63], [5.73, 7.95, 12.07], [4.52, 9.77, 12.7], [5.73, 11.59, 13.32], [1.43, 7.41, 13.76], [2.87, 9.34, 14.58], [1.22, 11.16, 15.2], [5.73, 7.09, 15.83], [4.3, 9.02, 16.65], [5.73, 10.73, 17.08], [1.65, 6.66, 17.71], [2.87, 8.48, 18.34], [1.43, 10.2, 18.77], [5.73, 6.23, 19.59], [4.08, 8.05, 20.22], [5.73, 9.87, 20.84], [1.43, 5.9, 21.66], [2.87, 7.62, 22.1], [1.65, 9.44, 22.72], [2.87, 11.27, 23.35], [4.3, 7.08, 23.78], [5.73, 9.01, 24.6], [4.08, 10.84, 25.23], [2.93, 6.68, 25.89], [1.45, 8.64, 26.63], [2.91, 10.35, 27.14], [4.55, 6.2, 27.77], [5.67, 8.17, 28.26], [4.22, 9.78, 28.89], [2.64, 6.13, 29.34], [0.92, 7.66, 30.22], [1.9, 9.83, 31.27], [1.37, 3.58, 53.8], [5.39, 7.71, 53.55], [3.11, 5.33, 53.55], [4.25, 9.48, 52.09], [1.38, 6.53, 52.1], [5.7, 5.04, 50.69], [2.8, 8.01, 50.69], [1.38, 3.57, 49.09], [4.25, 6.52, 49.09], [5.68, 8.0, 47.48], [2.81, 5.05, 47.48], [4.25, 9.47, 46.11], [1.38, 6.52, 46.11], [5.68, 5.05, 44.74], [2.81, 8.0, 44.74], [1.38, 3.57, 43.14], [4.25, 6.52, 43.14], [5.68, 8.0, 41.53], [2.81, 5.05, 41.53], [4.25, 9.47, 40.16], [1.38, 6.52, 40.16], [5.68, 5.05, 38.79], [2.81, 8.0, 38.79], [1.38, 3.57, 37.18], [4.25, 6.52, 37.18], [0.03, 7.95, 35.58], [2.83, 5.05, 35.59], [4.38, 9.46, 34.24], [1.46, 6.48, 34.15], [0.11, 4.82, 32.8], [2.91, 8.11, 32.85], [4.67, 6.71, 31.55], [1.37, 9.48, 53.8], [5.39, 1.81, 53.55], [3.11, 11.23, 53.55], [4.25, 3.58, 52.09], [1.38, 0.63, 52.1], [5.7, 10.94, 50.69], [2.8, 2.11, 50.69], [1.38, 9.47, 49.09], [4.25, 0.62, 49.09], [5.68, 2.1, 47.48], [2.81, 10.95, 47.48], [4.25, 3.57, 46.11], [1.38, 0.62, 46.11], [5.68, 10.95, 44.74], [2.81, 2.1, 44.74], [1.38, 9.47, 43.14], [4.25, 0.62, 43.14], [5.68, 2.1, 41.53], [2.81, 10.95, 41.53], [4.25, 3.57, 40.16], [1.38, 0.62, 40.16], [5.68, 10.95, 38.79], [2.81, 2.1, 38.79], [1.38, 9.47, 37.18], [4.25, 0.62, 37.18], [5.59, 2.14, 35.62], [2.82, 10.95, 35.55], [4.18, 3.58, 34.16], [1.26, 0.67, 34.28], [0.02, 10.96, 32.73], [2.47, 2.25, 32.9], [3.56, 0.26, 31.7]], "relaxed_positions_A": [[4.38, 3.41, 6.68], [5.39, 5.06, 7.69], [1.59, 1.16, 7.48], [2.87, 2.86, 8.25], [1.55, 4.71, 8.81], [0.13, 0.82, 9.52], [4.06, 2.48, 10.19], [5.73, 4.29, 10.78], [1.43, 0.33, 11.63], [2.87, 2.05, 12.07], [1.65, 3.87, 12.7], [2.87, 5.69, 13.32], [4.3, 1.51, 13.76], [5.73, 3.44, 14.58], [4.08, 5.26, 15.2], [2.87, 1.19, 15.83], [1.43, 3.12, 16.65], [2.87, 4.83, 17.08], [4.52, 0.76, 17.71], [5.73, 2.58, 18.34], [4.3, 4.3, 18.77], [2.87, 0.33, 19.59], [1.22, 2.15, 20.22], [2.87, 3.97, 20.84], [4.3, 0.0, 21.66], [5.73, 1.72, 22.1], [4.52, 3.54, 22.72], [5.73, 5.37, 23.35], [1.43, 1.18, 23.78], [2.87, 3.11, 24.6], [1.22, 4.94, 25.23], [0.16, 0.72, 25.92], [4.4, 2.69, 26.51], [0.06, 4.37, 27.11], [1.73, 0.35, 27.84], [3.1, 2.15, 28.28], [1.62, 3.87, 28.71], [0.32, 11.53, 29.84], [4.55, 1.82, 29.95], [0.86, 3.07, 31.01], [1.52, 9.31, 6.68], [2.53, 10.96, 7.69], [4.46, 7.06, 7.48], [0.01, 8.76, 8.25], [4.42, 10.61, 8.81], [2.99, 6.72, 9.52], [1.19, 8.38, 10.19], [2.86, 10.19, 10.78], [4.3, 6.23, 11.63], [5.73, 7.95, 12.07], [4.52, 9.77, 12.7], [5.73, 11.59, 13.32], [1.43, 7.41, 13.76], [2.87, 9.34, 14.58], [1.22, 11.16, 15.2], [5.73, 7.09, 15.83], [4.3, 9.02, 16.65], [5.73, 10.73, 17.08], [1.65, 6.66, 17.71], [2.87, 8.48, 18.34], [1.43, 10.2, 18.77], [5.73, 6.23, 19.59], [4.08, 8.05, 20.22], [5.73, 9.87, 20.84], [1.43, 5.9, 21.66], [2.87, 7.62, 22.1], [1.65, 9.44, 22.72], [2.87, 11.27, 23.35], [4.3, 7.08, 23.78], [5.73, 9.01, 24.6], [4.08, 10.84, 25.23], [2.94, 6.69, 25.9], [1.43, 8.64, 26.64], [2.9, 10.34, 27.12], [4.54, 6.19, 27.79], [5.67, 8.15, 28.29], [4.19, 9.76, 28.89], [2.64, 6.12, 29.38], [0.92, 7.67, 30.24], [1.94, 9.86, 31.25], [1.39, 3.57, 53.8], [5.41, 7.71, 53.55], [3.13, 5.32, 53.55], [4.27, 9.47, 52.09], [1.4, 6.52, 52.11], [5.72, 5.03, 50.7], [2.83, 8.0, 50.7], [1.4, 3.56, 49.1], [4.27, 6.51, 49.1], [5.7, 7.99, 47.49], [2.84, 5.04, 47.49], [4.27, 9.46, 46.12], [1.4, 6.51, 46.12], [5.7, 5.04, 44.75], [2.84, 7.99, 44.75], [1.4, 3.56, 43.14], [4.27, 6.51, 43.14], [5.7, 7.99, 41.53], [2.84, 5.04, 41.53], [4.27, 9.46, 40.17], [1.4, 6.51, 40.17], [5.7, 5.04, 38.8], [2.84, 7.99, 38.8], [1.4, 3.56, 37.19], [4.27, 6.51, 37.19], [0.06, 7.94, 35.59], [2.84, 5.05, 35.58], [4.42, 9.45, 34.25], [1.46, 6.48, 34.14], [0.12, 4.83, 32.78], [2.91, 8.14, 32.87], [4.67, 6.75, 31.62], [1.39, 9.47, 53.8], [5.41, 1.81, 53.55], [3.13, 11.22, 53.55], [4.27, 3.57, 52.09], [1.4, 0.62, 52.11], [5.72, 10.93, 50.7], [2.83, 2.1, 50.7], [1.4, 9.46, 49.1], [4.27, 0.61, 49.1], [5.7, 2.09, 47.49], [2.84, 10.94, 47.49], [4.27, 3.56, 46.12], [1.4, 0.61, 46.12], [5.7, 10.94, 44.75], [2.84, 2.09, 44.75], [1.4, 9.46, 43.14], [4.27, 0.61, 43.14], [5.7, 2.09, 41.53], [2.84, 10.94, 41.53], [4.27, 3.56, 40.17], [1.4, 0.61, 40.17], [5.7, 10.94, 38.8], [2.84, 2.09, 38.8], [1.4, 9.46, 37.19], [4.27, 0.61, 37.19], [5.6, 2.14, 35.62], [2.86, 10.93, 35.55], [4.21, 3.59, 34.15], [1.31, 0.68, 34.3], [0.08, 10.95, 32.74], [2.44, 2.29, 32.91], [3.68, 0.35, 31.84]], "largest_force_eV_per_A": 0.023}, "notes_on_the_results": {"known_limit": "Our DFT code often warns that a k-mesh, which is shifted off Γ, lacks the crystal's symmetry. For 107 bulk crystals with that warning, the HSE06 gaps were within 0.1 eV of VASP's. Its effect on the slabs is untested. ", "warnings": ["InGaAs₂'s bare levels, and so the dipole, are those of its partly filled plane, and may be far from a real surface's. So may the line-up, where the crystals hardly bond."]}, "run_times": ["structure search with the learned potential PET-MAD and D3 (144 atoms): 429 s on 16 vCPUs (AMD EPYC).", "r²SCAN+rVV10 potentials and edges of a bulk crystal in our DFT code, 2 runs (4 to 8 atoms): 6 s each on 16 vCPUs (AMD EPYC).", "HSE06 band edges of a bulk crystal in our DFT code, 2 runs (4 to 8 atoms): 7 to 11 s each on 16 vCPUs (AMD EPYC).", "r²SCAN+rVV10 relaxation of a slab in our DFT code, 7 runs (64 to 144 atoms): 89 to 821 s each on 16 vCPUs (Intel Xeon).", "r²SCAN+rVV10 single point of a slab in our DFT code, 7 runs (64 to 144 atoms): 44 to 338 s each on 16 vCPUs (Intel Xeon)."]}